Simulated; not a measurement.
{"formula": "Zr3Mn2Au", "space_group": "P4/mmm", "property": "magnetic ground state among collinear orders", "method": {"name": "r²SCAN", "program": "dft", "known_error": "On metals of V to Ni other than oxides and halides in our tests, it told rightly whether a magnet has a net moment or is an antiferromagnet in 82 of 96, made strong magnets' net moments 14% too large on average, and gave moments to 13 of 22 that have no magnetic order. Its competing phases and elements may have used any of our builds. Put on one zero, their energies agreed within 0.13 meV per atom in nine of ten, but about one magnetic run in fifty ended in another state."}, "notes": ["The moments are spins alone, and a site's is that within a sphere whose radius is about 0.4 of its atom's shortest bond.", "A label such as Zr1 counts that element's sites, in the structure's order.", "The values with spin–orbit coupling rest on a further run, with no atom moved and the spins started along c. All the others leave it out.", "Moments that are too large can reverse the polarisation's sign, as they do in iron.", "In our tests r²SCAN made most magnetic metals' net moments too large, a few by over half. A weak moment can be several times too large, and even a large one may not be real.", "r²SCAN's large moments on Mn made several metals' volumes over 5% too large in our tests."], "caution": "Some of these results are doubtful; see the notes after them.", "structure": {"cell": {"a": 3.145, "c": 11.689}, "sites": [["Zr", "1a", 0, 0, 0], ["Zr", "2g", 0, 0, 0.328], ["Mn", "2h", 0.5, 0.5, 0.1654], ["Au", "1d", 0.5, 0.5, 0.5]], "relaxed_in": "r²SCAN", "starting_structure": "a guess, made by putting other elements into a known structure and scaling its cell"}, "values": {"magnetic_order": "ferrimagnetic", "kind_of_order_is_decided_in_this_method": true, "net_moment_μB_per_formula_unit": 4.75, "magnetisation_T": 0.48, "site_moments_μB": {"Zr1": -0.66, "Zr2": -0.53, "Mn": 3.72}, "spin_polarisation_at_fermi_level_percent": -4, "with_spin_orbit": {"sizes_of_spin_moments_μB": {"Zr": {"from": 0.53, "to": 0.67}, "Mn": 3.72}, "net_spin_moment_μB_per_formula_unit": 4.73}, "without_it_on_the_same_k_points": {"sizes_of_spin_moments_μB": {"Zr": {"from": 0.53, "to": 0.67}, "Mn": 3.72}, "net_spin_moment_μB_per_formula_unit": 4.72}, "list_of_orders": [{"order": "parallel spins on Mn with Zr1 and Zr2 opposed", "energy_meV_per_magnetic_atom": 0}, {"order": "spins opposed in none of the Mn–Mn pairs at 3.14 Å, none at 3.87 Å and all at 7.82 Å", "energy_meV_per_magnetic_atom": 2.7}, {"order": "spins opposed in none of the Mn–Mn pairs at 3.14 Å, all at 3.87 Å and none at 7.82 Å", "energy_meV_per_magnetic_atom": 12.7}, {"order": "spins opposed in none of the Mn–Mn pairs at 3.14 Å, all at 3.87 Å and all at 7.82 Å", "energy_meV_per_magnetic_atom": 45}, {"order": "spins opposed in all of the Mn–Mn pairs at 3.14 Å, all at 3.87 Å and none at 7.82 Å", "energy_meV_per_magnetic_atom": 351}]}, "ground_state": {"method": "r²SCAN", "program": "dft", "energy_above_hull_meV_per_atom": 96}, "notes_on_the_results": {"notes": ["By their coarse meshes of k-points, the list's energies can be several meV off.", "The polarisation is averaged over about 0.1 eV, and is negative since it favours the minority spin.", "The crystal's relaxation moved far from the starting structure.", "This is the lowest state found from 19 collinear starts. The list's distances and energies, per Mn, are from rougher runs with fewer k-points, on the structure relaxed from parallel spins. With the two compared states relaxed and with the full k-points, the best other state whose large spins aren't parallel lies 4.0 meV per Mn higher. The list leaves out further states, from +158 up."]}}